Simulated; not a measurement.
{"reaction": "Ga(CH3)3 + Si(CH3)3(N(CH3)2) → Ga(N(CH3)2)(CH3)2 + Si(CH3)4", "what": "Exchange of ligands in the gas: CH3 on Ga changes places with N(CH3)2 on the Si of Si(CH3)3(N(CH3)2).", "about": "One reaction of two uncharged molecules in the gas. The first is a precursor for atomic layer or chemical vapour deposition, a fragment of one or the product of its earlier exchanges, and the other a co-reactant, etchant, by-product or radical that it may meet. Such reactions run where doses overlap, and are only analogues of those on a surface. The reaction was listed by rule, so the same pair may react faster in another way, and its molecules may never have been made. Each is taken as a monomer, though some, such as BH3 and many of Al's, dimerise. Formulas show which atoms are joined, and no multiple bonds.", "method": {"program": "PySCF 2.15.1, in Gaussian basis sets with density fitting. Elements beyond Kr have scalar-relativistic core potentials, and lighter ones no relativity.", "search": "The learned potential OrbMol-v2 searched each molecule's shapes, conformers and spins. It sought the path from random guesses with the bonds half made, and by drawing the free molecules together, and followed each saddle down on both sides. Isomers of one complex are taken to interconvert freely.", "structures": "The lowest few forms of each molecule and the lowest path's saddles were relaxed in ωB97X-D3(BJ), in def2-TZVP with def2-SVP on C and H. So were that path's intermediates, and the reactants' complex and the deepest one where the potential binds them by over 34 kJ/mol, in one whole spin. That functional also gave the harmonic vibrations (by finite differences), the dipoles, the Mayer bond orders and the Hirshfeld charges, whose free atoms are spherical, spin-restricted Hartree–Fock ones.", "energies": "Single points on those structures in def2-TZVPD, with no counterpoise correction. ωB97M-V is the main method, and each molecule has the spin that is lowest in it. Open shells are unrestricted, and so is a singlet saddle, pair's complex or molecule with a partly filled d shell, where ωB97X-D3(BJ) finds that lower. Those states were tested for stability only in that functional, from which the others start. The d⁰ molecules of Cr, Ru and Os were tested too, unless a doubt says otherwise, but are taken as open shells only where all four functionals prefer that by 8 kJ/mol or more, since exact exchange favours it. Other singlet molecules are restricted and untested. r²SCAN has no exact exchange, and usually puts barriers too low. Spin–orbit coupling is left out, but for the levels of free O, OH and halogen atoms, which are from separate first-order PBE0 runs in our DFT code.", "CCSD(T)": "On restricted Hartree–Fock orbitals with a frozen core, in def2-TZVPP, plus MP2's change on going to def2-QZVPP. It isn't extrapolated to a complete basis. Transition metals' outer s and p shells, and the d shells of Ga to Br and In to I, are correlated in these valence bases with no counterpoise correction, which overbinds their saddles and complexes (by up to 26 kJ/mol, or 39%, in a few tests in MP2).", "thermal_terms": "Ideal gases at 1 bar, of rigid rotors with unscaled harmonic vibrations, each in one conformer. The entropy of modes under about 100 cm⁻¹ is damped by Grimme's formula. All the methods share these terms.", "rates": "Transition-state theory from the free reactants over each saddle, with Eckart's tunnelling. That is in series with their meeting, as hard spheres 5 Å across, and with the products' parting, by detailed balance with such a meeting (or for a single product, with its falling apart at kT/h). They're forward rates, in the limit of high pressure, with any complex in a steady state. An error of 10 kJ/mol changes one eightfold at 300 °C. The shared entropies' error can be tenfold too, and isn't in the spread."}, "known_errors": ["Against measurements on small molecules, ωB97M-V missed three of our five marks. Its reaction enthalpies are off by 7 kJ/mol on average (8%) in 27 cases with no transition metal, which passed, and by 20 (24%) in 14 with one, which missed. Its 16 rates of abstraction are off threefold on average, which passed. Its 12 other rates are off twentyfold, and their changes between like cases by 106%, which missed. The worst are its only two of transition metals: Ti(NMe2)4 with NH3 is ten million times too slow, for no known reason, and Fe(CO)4 with H2, which changes spin, 20,000 times too fast. Its 20 activation energies are off by 7 kJ/mol (42%), which missed. In that order CCSD(T), which lacks that Ti case, is off by 6%, 16%, elevenfold, eightfold and 21%. Four more cases have no calculated rate. Nearly all the rates are of silanes and germanes, and none is of Mo, W, Ru, Rh or Ir, nor of an exchange between centres, a silylation, an addition to an oxo or a transfer of O.", "In 47 random cases with a rate, most of them small, a separate search from other random starts gave one over ten times higher in 1 (2%), by 300,000 times, and over ten times lower in 2.", "DFT refines only the potential's lowest saddle for a stage, unless that fails. "], "molecules": {"Ga(CH3)3": {"spin": "singlet", "reacting_bonds": ["Ga–C 1.97 Å, order 1.03"], "charges_e": ["Ga +0.52"], "dipole_D": 0.0, "symmetry_number": 6}, "Si(CH3)3(N(CH3)2)": {"spin": "singlet", "reacting_bonds": ["Si–N 1.74 Å, order 1.07"], "charges_e": ["Si +0.41"], "dipole_D": 0.31, "symmetry_number": 1}, "Ga(N(CH3)2)(CH3)2": {"spin": "singlet", "reacting_bonds": ["Ga–N 1.83 Å, order 1.11"], "charges_e": ["Ga +0.51"], "dipole_D": 0.15, "symmetry_number": 2}, "Si(CH3)4": {"spin": "singlet", "reacting_bonds": ["Si–C 1.88 Å, order 1.12"], "charges_e": ["Si +0.39"], "dipole_D": 0.0, "symmetry_number": 12}}, "reaction_enthalpy_at_298_K_kJ_mol": {"ωB97M-V": -9.1, "PW6B95-D3(BJ)": -11.8, "PBE0-D3(BJ)": -12.5, "r²SCAN-D4": -16.0, "CCSD(T)": -15.1, "range": "6.9 kJ/mol, 53% of their mean size", "signs": "agree"}, "of_which_zero_point_kJ_mol": 3.2, "reaction_entropy_at_298_K_J_mol_K": -28.6, "ωB97M-V_reaction_free_energy_at_1_bar_kJ_mol": {"100 °C": 0.9, "200 °C": 2.8, "300 °C": 4.6, "400 °C": 6.2}, "paths": [{"whole_spin": "singlet", "tries": 128, "path": "The lowest found. A lower one may exist.", "stages": [{"saddle_between": "the reactants' complex and the products' complex, by descents on the potential, whose saddle is like this one", "imaginary_mode_cm-1": "222i", "enthalpy_over_the_free_reactants_at_298_K_kJ_mol": {"ωB97M-V": 103.9, "PW6B95-D3(BJ)": 101.5, "PBE0-D3(BJ)": 103.9, "r²SCAN-D4": 100.5, "range": "3.4 kJ/mol, 3% of their mean size", "signs": "agree"}, "of_which_zero_point_kJ_mol": 16.0, "entropy_at_298_K_J_mol_K": -240.4, "parting": ["Ga–C 2.20 Å, order 0.48", "Si–N 2.05 Å, order 0.57"], "forming": ["Ga–N 1.97 Å, order 0.60", "Si–C 2.22 Å, order 0.61"], "other_bonds_between_the_two": ["Ga–Si 2.82 Å, order 0.13"], "charge_on_the_first_reactants_atoms_e": 0.02, "structure_Å": "Ga 0.00 0.00 0.00; C -0.08 -2.16 0.41; H 0.46 -1.74 1.28; H 0.48 -3.10 0.27; H -1.08 -2.43 0.75; C -1.82 0.62 -0.45; H -2.47 -0.19 -0.81; H -2.28 1.06 0.44; H -1.79 1.41 -1.23; C 1.02 0.88 1.44; H 1.94 0.34 1.73; H 1.32 1.90 1.14; H 0.40 0.98 2.35; C 1.35 0.45 -2.56; H 0.39 0.89 -2.87; H 1.84 0.02 -3.45; H 1.99 1.27 -2.19; N 1.15 -0.55 -1.51; C 2.47 -0.93 -0.99; H 2.98 -0.07 -0.53; H 2.37 -1.71 -0.22; H 3.11 -1.33 -1.79; Si -0.08 -2.17 -1.81; C 1.29 -3.28 -2.47; H 0.82 -4.08 -3.06; H 1.99 -2.75 -3.12; H 1.87 -3.77 -1.67; C -1.47 -3.46 -1.53; H -2.41 -2.99 -1.18; H -1.69 -3.93 -2.50; H -1.22 -4.27 -0.82; C -0.95 -1.26 -3.23; H -0.25 -1.02 -4.05; H -1.73 -1.92 -3.65; H -1.45 -0.33 -2.94"}], "lowest_complexes_found": [{"what": "the reactants' complex", "enthalpy_over_the_free_reactants_at_298_K_kJ_mol": {"ωB97M-V": -75.7, "PW6B95-D3(BJ)": -69.5, "PBE0-D3(BJ)": -69.0, "r²SCAN-D4": -73.6, "range": "6.7 kJ/mol, 9% of their mean size", "signs": "agree"}, "entropy_at_298_K_J_mol_K": -211.5, "parting": ["Ga–C 2.00 Å, order 1.02", "Si–N 1.80 Å, order 0.86"], "forming": ["Ga–N 2.18 Å, order 0.33", "Si–C 3.67 Å, order 0.03"], "charge_on_the_first_reactants_atoms_e": -0.27}]}], "rates": {"°C": [100, 200, 300, 400], "log10_rate_constant_cm3_per_molecule_and_s": {"ωB97M-V": [-33.4, -30.0, -27.7, -26.1], "PW6B95-D3(BJ)": [-33.0, -29.7, -27.5, -25.9], "PBE0-D3(BJ)": [-33.4, -30.0, -27.7, -26.1], "r²SCAN-D4": [-32.9, -29.6, -27.4, -25.8], "range": [0.5, 0.4, 0.3, 0.3]}, "ωB97M-V_log10_chance_per_collision": [-23.8, -20.5, -18.3, -16.7], "ωB97M-V_limited_at_300_°C_by": "a saddle", "ωB97M-V_tunnelling_factor_at_the_highest_saddle": [1.0, 1.0, 1.0, 1.0]}, "run_times": ["search over shapes, conformers and spins, with the learned potential OrbMol-v2, 4 runs (13 to 22 atoms): 19 to 74 s each on 4 vCPUs (AMD EPYC, Intel Xeon).", "ωB97X-D3(BJ) relaxations and vibrations, and single points in four functionals, in PySCF (13 atoms): 341 s on 4 vCPUs (Intel Xeon).", "ωB97X-D3(BJ) relaxations and vibrations, and single points in four functionals, in PySCF, 3 runs (17 to 22 atoms): 282 to 660 s each on 8 vCPUs (AMD EPYC).", "search for a reaction's path, with the learned potential OrbMol-v2, 2 runs (35 atoms): 1,519 to 1,936 s each on 16 vCPUs (AMD EPYC).", "ωB97X-D3(BJ) saddle search and vibrations, and single points in four functionals, in PySCF (35 atoms): 3,706 s on 16 vCPUs (AMD EPYC).", "ωB97X-D3(BJ) relaxation of a complex, its vibrations, and single points in four functionals, in PySCF (35 atoms): 6,053 s on 16 vCPUs (AMD EPYC).", "CCSD(T) in a triple-zeta basis, and MP2 in that and a quadruple-zeta one, in PySCF (13 atoms): 567 s on 8 vCPUs (Intel Xeon).", "CCSD(T) in a triple-zeta basis, and MP2 in that and a quadruple-zeta one, in PySCF (22 atoms): 2,165 s on 32 vCPUs (AMD EPYC).", "CCSD(T) in a triple-zeta basis, and MP2 in that and a quadruple-zeta one, in PySCF, 2 runs (17 to 18 atoms): 1,135 to 1,438 s each on 16 vCPUs (AMD EPYC)."]}